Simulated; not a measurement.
{"solid": "WB2", "about": "A crystal that was tested as a rival to conductors in their atomic layer deposition. It may be unstable, or no solid at these temperatures. It was relaxed from a database's structure, with no shaking. No other forms were searched, so this needn't be the lowest or the usual one.", "method": "Plane-wave PAW DFT, with no Hubbard U or spin–orbit coupling. rev-vdW-DF2 made the structures, and the other functionals are single points on those. Each energy had a search for lower electronic states, and is extrapolated to no smearing. optB88-vdW is close kin to rev-vdW-DF2, so their agreement shows little, and RPBE has no dispersion, which leaves layered and molecular crystals strained or unbound. Every functional's thermal terms come from rev-vdW-DF2's harmonic phonons (by phonopy), at a fixed volume, with no electronic, magnetic or configurational entropy. Melting, sublimation and other changes of phase are ignored.", "lab_check": "This sort of solid hasn't been checked against measurements here.", "formation_in_eV_an_atom": {"from": "solid W and α-boron", "static_energy": {"rev-vdW-DF2": -0.335, "r²SCAN+rVV10": -0.34, "optB88-vdW": -0.296, "RPBE": -0.326}, "agreement_on_that": "The methods agree on the sign, and range over 0.04 eV an atom, or 14% of their mean.", "enthalpy_at_298_K": {"rev-vdW-DF2": -0.343, "r²SCAN+rVV10": -0.348, "optB88-vdW": -0.305, "RPBE": -0.335}, "free_energy_at_200_°C": {"rev-vdW-DF2": -0.345, "r²SCAN+rVV10": -0.349, "optB88-vdW": -0.306, "RPBE": -0.336}, "free_energy_at_300_°C": {"rev-vdW-DF2": -0.345, "r²SCAN+rVV10": -0.35, "optB88-vdW": -0.307, "RPBE": -0.337}, "free_energy_at_400_°C": {"rev-vdW-DF2": -0.346, "r²SCAN+rVV10": -0.351, "optB88-vdW": -0.308, "RPBE": -0.338}}, "in_rev-vdW-DF2": {"space_group": "P6_3/mmc (194)", "volume_in_Å³_an_atom": 9.19, "shortest_distances_in_Å": {"B–B": 1.737, "B–W": 2.219, "W–W": 3.009}, "structure": {"cell": {"a_Å": 3.009, "b_Å": 3.009, "c_Å": 14.056, "alpha": 90.0, "beta": 90.0, "gamma": 120.0}, "fractional_positions": "B 0.3333 0.6667 0.5230; B 0.6667 0.3333 0.4770; B 0.0000 0.0000 0.2500; B 0.3333 0.6667 0.9770; B 0.6667 0.3333 0.2500; B 0.6667 0.3333 0.0230; B 0.3333 0.6667 0.7500; B 0.0000 0.0000 0.7500; W 0.3333 0.6667 0.1349; W 0.6667 0.3333 0.6349; W 0.3333 0.6667 0.3651; W 0.6667 0.3333 0.8651"}, "phonons": {"atoms_in_the_supercell": 108, "highest_in_cm⁻¹_with_no_LO–TO_splitting": 911, "zero_point_energy_in_eV_an_atom": 0.087, "entropy_at_298_K_in_J/K_a_mole_of_formula_units": 44.9}}, "run_times": ["rev-vdW-DF2 relaxation of a crystal (12 atoms): 10 s on 16 vCPUs (AMD EPYC).", "rev-vdW-DF2 single point, with a search for lower electronic states (12 atoms): 18 s on 16 vCPUs (AMD EPYC).", "r²SCAN+rVV10 single point, with a search for lower electronic states (12 atoms): 19 s on 16 vCPUs (AMD EPYC).", "optB88-vdW single point, with a search for lower electronic states (12 atoms): 16 s on 16 vCPUs (AMD EPYC).", "RPBE single point, with a search for lower electronic states (12 atoms): 16 s on 16 vCPUs (AMD EPYC).", "rev-vdW-DF2 forces for phonopy's finite displacements, in the DFT code (108 atoms): 129 s on 16 vCPUs (AMD EPYC)."]}